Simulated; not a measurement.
{"series": "Pairs of an interstitial C with a defect on a site of Si in silicon, at the charge +1", "what_changes": "the partner", "about": "These values are gathered from the members' own records, and the series may have further members that aren't given here. A pair of members is compared in the methods that have both. The methods disagree on it if two put it in opposite orders, each by more than any stated margin, and it's otherwise too close to tell if one is within that margin. Signs are counted likewise. A percentage is null where the mean size is within the margin. Agreement between methods doesn't show that they're right.", "quantities": [{"quantity": "the relaxation volume with the Fermi level tied to the conduction band's edge, in Å³", "methods_and_checks": ["Plane-wave PAW DFT, from supercells' stresses, with each method on its own lattice. Against measurements, and as a share of their mean size, HSE06 missed the volumes of 12 dopants in Si, Ge, GaAs and diamond by 20% on average, the pressure shifts of 16 levels in Si, Ge, GaAs and InP by 19%, and the traceless dipoles of 6 defects in Si and diamond by 26%, with every clear sign right. Most of those levels' shifts are largely the band's own. No other host was checked, and so no oxide or nitride."], "members": [{"member": "As on a site of Si", "HSE06": 7.1, "DD-r²SCAN": 7.3, "r²SCAN": 7.4}, {"member": "B on a site of Si", "HSE06": -6.7, "DD-r²SCAN": -6.3, "r²SCAN": -6.4}, {"member": "Bi on a site of Si", "HSE06": 21.4, "DD-r²SCAN": 21.8, "r²SCAN": 22.0}, {"member": "N on a site of Si", "note": "At the charge +1 the added C has taken a site of Si, and the lattice nearby has made room for the Si that it ousted."}, {"member": "S on a site of Si", "HSE06": 3.2, "DD-r²SCAN": 3.6, "r²SCAN": 3.4}, {"member": "Sb on a site of Si", "HSE06": 17.6, "DD-r²SCAN": 17.9, "r²SCAN": 18.0}, {"member": "Sn on a site of Si", "HSE06": 17.6, "DD-r²SCAN": 17.7, "r²SCAN": 17.8}]}]}